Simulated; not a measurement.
{"material": "Fd-3m Ti₂C(111) on P-3m1 HfS₂(0001)", "family": "metals on semiconductors and insulators", "design": {"substrate": "HfS2", "film": "Ti2C", "fit": 1}, "method": "One abrupt interface between two stoichiometric slabs in vacuum, at 0 K, with the film strained to the substrate. Indices are on the axes of each space group's standard setting. Each crystal was relaxed beforehand in r²SCAN+rVV10 in VASP. The learned potential PET-MAD ranked its faces and endings, and with D3 chose the arrangement, and but for magnetic metals and some other magnets set the film's thinning and inner displacements and each slab's far face, which DFT holds as they are. r²SCAN+rVV10 in our DFT code (PAW, 480 eV, dipole correction) relaxed up to 6 Å on each side of the interface, and the same atoms of each slab alone, for up to three pairs of endings. The values are those of the pair with the highest work of separation less the cost of its two cuts, which is the potential's less what the bare slabs gain in DFT. Band edges are those of the unstrained bulk crystals in HSE06, plus any spin–orbit shift from r²SCAN in VASP, lined up by the atoms' potentials in each slab's middle, and followed to the interface along any field there.", "check_against_measurements": {"summary": "The barriers were compared with published measurements on 249 pairs, whatever face was measured and with a pair's two barriers related by its measured gap, and were 0.45 eV off for electrons and 0.53 for holes (root mean square), with the largest misses on wide gaps. Their differences between two substrates under one metal beat predicting none, though for electrons only narrowly without the gaps of over 5 eV, but those between two metals on one substrate didn't: they were 0.44 eV off against 0.38, though 70% of those measured at 0.2 eV or more had the right sign. The works were compared with those of 62 pairs, mostly from liquid drops on ceramics or glass and then raised by 28% (the median by which the solid metals' calculated surface energies exceed their liquids' measured surface tensions), and were 0.76 J/m² too high on average, most of all on nitrides, SiC and diamond, and their differences were worse than predicting none (1.04 against 0.54 J/m²). The dipole is unchecked. Where two metals' barriers were calculated to differ by 0.65 eV or more, the measured difference was typically a third of that, so a ranking of metals is the calculation's, and may not hold in real contacts. The 25 electron barriers that were calculated at 0.6 eV or less, with 1.5 eV or more for holes, were 0.5 eV too low on average. About a fifth of the library was added after this comparison: most of its magnets, ordered alloys and semimetals, every crystal of over 24 atoms, and those with Pr, Nd or a noble gas. Eleven electron barriers with those metals, seven of them Cr's, were then 0.77 eV off, or 0.43 without Cr on BN, which was 2.2 eV too low. Three more were stopped unfinished.", "properties": {"electron barrier": {"bar": "missed, with an error in a change of substrate of 0.63 eV, against a bar of 0.40 and 1.31 for predicting no change", "least_change_taken_as_resolved": "0.65 eV"}, "hole barrier": {"bar": "missed, with an error in a change of substrate of 0.80 eV, against a bar of 0.40 and 1.71 for predicting no change", "least_change_taken_as_resolved": "0.8 eV"}}, "failed": {"a barrier's change between two metals on one substrate": "an error of 0.44 eV, against a bar of 0.40 and 0.38 for predicting no change", "work of separation": "an error in a change of 1.04 J/m², against a bar of 0.45 and 0.54 for predicting no change"}}, "known_limit": "Against measurements of liquid metals on crystals with a gap, this method's works of separation did worse than predicting no change. They are those of ideal, clean faces, and can be many times the measured ones, above all on diamond, SiC and nitrides.", "warnings": ["Nothing tests how far the two crystals would react in time, or whether this interface could be grown. Other faces, endings or oxygen contents can give very different values."], "caution": "Some of these results are doubtful; see the notes after them.", "substrate": {"formula": "HfS2", "space_group": "P-3m1", "lattice_lengths_A": [3.63, 3.63, 5.885], "face": "(0001)", "cells_in_the_ending": 1, "outer_planes_before_relaxing": "S, Hf at 1.4 Å, S at 2.9 Å", "on_the_relaxed_bare_face": "each element's outermost atom lies at a depth of 0.0 Å for S and 1.4 Å for Hf", "hse06_gap_eV": 1.85, "r2scan_rvv10_gap_without_spin_orbit_coupling_eV": 1.33, "spin_orbit_coupling_included": true, "bare_ionisation_energy_eV": 6.81, "bare_electron_affinity_eV": 4.96}, "film": {"formula": "Ti2C", "space_group": "Fd-3m", "lattice_lengths_A": [8.612, 8.612, 8.612], "face": "(111)", "cells_in_the_ending": 1, "outer_planes_before_relaxing": "Ti₄, C₃ at 1.2 Å, Ti₄ at 2.4 Å", "on_the_relaxed_bare_face": "each element's outermost atom lies at a depth of 0.0 Å for Ti and 1.1 Å for C", "note": "The lattice lengths are the unstrained crystal's, and the bare levels the strained film's.", "bare_work_function_eV": 4.68}, "fit": "1 cell of Ti₂C(111) on 3 of HfS₂(0001), with [1-10] along [1-100], in 34.2 Å² and 72 atoms; the film is strained by +3.2% and +3.2% in the plane and −1.5% along its normal", "values": {"electron_barrier_eV": 0.27, "hole_barrier_eV": 1.58, "work_of_separation_J_per_m2": 2.66, "shortest_distance_across_A": 2.29, "interface_dipole_eV": -0.55}, "standard_errors": {"electron_barrier_eV": 0.2, "hole_barrier_eV": 0.2, "interface_dipole_eV": 0.2}, "definitions": {"electron_barrier_eV": "The substrate's conduction edge less the Fermi level.", "hole_barrier_eV": "The Fermi level less the substrate's valence edge.", "work_of_separation_J_per_m2": "The energy to part the interface into two relaxed slabs, with the film still strained.", "shortest_distance_across_A": "The shortest distance between an atom of the substrate and one of the film.", "interface_dipole_eV": "How far joining raises the film's levels against the substrate's, from where a common vacuum level puts them.", "standard_errors": "Rough allowances for tied endings, a field in a slab, charge in r²SCAN's bands or a semimetal's gap on the k-mesh. They aren't statistical, and leave out the method's own error."}, "search": ["the learned potential PET-MAD, with D3's dispersion, relaxed 32 placings of 2 pairs of endings, and has a work of separation of 3.06 J/m² for this one", "HfS₂ ends, before relaxing and in one cell of its face, in S, Hf at 1.4 Å, S at 2.9 Å", "Ti₂C ends, before relaxing and in one cell of its face, in Ti₄, C₃ at 1.2 Å, Ti₄ at 2.4 Å"], "other_endings": ["in the same DFT with Ti₂C ending in C, Ti₄ at 1.3 Å, C₃ at 2.5 Å, which ranks 0.37 J/m² behind: electron barrier 0.19 eV, hole barrier 1.65 eV, dipole −0.25 eV and work of separation 2.30 J/m², with a bare work function of 4.90 eV for Ti₂C and C–Hf nearest across (its joined cell's furthest atom, of S, moved 1.55 Å; less sure, for charge in r²SCAN's own bands and a rearranged joined cell)"], "bonding": "shortest distance across 2.29 Å (Ti–S, the film's atom first); contacts within 1.17 times their covalent radii and 0.7 Å of both atoms' shortest: Ti–S 20.4 per nm² at 2.29–2.51 Å", "structure": {"cell_A": [[0.0, 6.287, 0.0], [-5.445, -3.144, 0.0], [0.0, 0.0, 50.4]], "symbols": "S Hf S S Hf S S Hf S S Hf S S Hf S S Hf S S Hf S S Hf S S Hf S S Hf S S Hf S S Hf S C Ti Ti Ti Ti C C C Ti Ti Ti Ti C Ti Ti Ti Ti C C C Ti Ti Ti Ti C Ti Ti Ti Ti C C C Ti Ti Ti Ti", "substrate_atoms": 36, "positions_from_the_learned_potential_A": [[-1.82, 1.04, 7.45], [-3.64, -0.01, 8.88], [-3.63, 2.09, 10.32], [-1.81, 1.05, 13.33], [-3.63, 0.0, 14.77], [-3.63, 2.1, 16.2], [-1.81, 1.05, 19.21], [-3.63, 0.0, 20.65], [-3.63, 2.1, 22.09], [-1.82, 1.03, 25.0], [-3.71, 0.05, 26.4], [-3.63, 2.11, 28.05], [-3.63, 4.18, 7.45], [-0.01, 6.27, 8.88], [-0.0, 2.09, 10.32], [-3.63, -2.1, 13.33], [0.0, 0.0, 14.77], [-5.44, -1.05, 16.2], [-3.63, -2.1, 19.21], [0.0, 0.0, 20.65], [-5.44, -1.05, 22.09], [-3.6, -2.07, 25.0], [-5.37, -3.09, 26.4], [-0.0, 2.11, 28.09], [-0.0, 4.18, 7.45], [-1.82, 3.13, 8.88], [-1.82, 5.23, 10.32], [-0.0, 4.19, 13.33], [-1.81, 3.14, 14.77], [-1.81, 5.24, 16.2], [-0.0, 4.19, 19.21], [-1.81, 3.14, 20.65], [-1.81, 5.24, 22.09], [-0.02, 4.22, 25.0], [-1.81, 3.07, 26.39], [-1.81, -1.04, 27.7], [-3.63, 2.13, 42.95], [-2.8, 0.7, 41.88], [-5.28, 2.13, 41.88], [-2.8, 3.56, 41.88], [-0.0, 2.12, 41.78], [-4.53, -2.6, 40.69], [-1.82, 2.13, 40.69], [-4.53, 0.56, 40.69], [-3.63, 2.13, 39.49], [-0.85, 3.6, 39.52], [-3.74, -1.02, 39.52], [-0.85, 0.66, 39.52], [-5.44, -1.02, 38.27], [-4.6, -2.48, 37.02], [-1.69, 2.13, 37.02], [-4.6, 0.45, 37.02], [-1.81, -1.01, 37.0], [-0.91, 3.7, 35.84], [-3.63, -1.02, 35.84], [-0.91, 0.56, 35.84], [-0.0, 2.13, 34.68], [-2.66, 0.45, 34.66], [-0.13, 5.27, 34.66], [-2.66, 3.81, 34.66], [-1.82, -1.02, 33.42], [-0.96, 3.77, 32.18], [-3.54, -1.03, 32.18], [-0.96, 0.46, 32.17], [-3.64, 2.11, 32.15], [-2.74, 0.56, 30.97], [-5.43, 2.11, 30.97], [-2.74, 3.66, 30.98], [-1.82, -1.04, 29.99], [-4.52, 3.62, 29.84], [-1.88, 2.12, 29.84], [-4.5, 0.59, 29.84]], "relaxed_positions_A": [[-1.82, 1.04, 7.45], [-3.64, -0.01, 8.88], [-3.63, 2.09, 10.32], [-1.81, 1.05, 13.33], [-3.63, 0.0, 14.77], [-3.63, 2.1, 16.2], [-1.81, 1.05, 19.21], [-3.63, 0.0, 20.65], [-3.63, 2.1, 22.09], [-1.84, 1.02, 25.04], [-3.74, 0.02, 26.46], [-3.64, 2.11, 28.07], [-3.63, 4.18, 7.45], [-0.01, 6.27, 8.88], [-0.0, 2.09, 10.32], [-3.63, -2.1, 13.33], [0.0, 0.0, 14.77], [-5.44, -1.05, 16.2], [-3.63, -2.1, 19.21], [0.0, 0.0, 20.65], [-5.44, -1.05, 22.09], [-3.59, -2.09, 25.04], [-5.39, -3.04, 26.46], [-0.01, 2.11, 28.15], [-0.0, 4.18, 7.45], [-1.82, 3.13, 8.88], [-1.82, 5.23, 10.32], [0.0, 4.19, 13.33], [-1.81, 3.14, 14.77], [-1.81, 5.24, 16.2], [0.0, 4.19, 19.21], [-1.81, 3.14, 20.65], [-1.81, 5.24, 22.09], [-0.03, 4.24, 25.04], [-1.78, 3.05, 26.45], [-1.82, -1.04, 27.71], [-3.63, 2.11, 42.99], [-2.81, 0.68, 41.92], [-5.28, 2.11, 41.92], [-2.81, 3.54, 41.92], [-0.01, 2.11, 41.82], [-4.54, -2.61, 40.73], [-1.83, 2.11, 40.73], [-4.53, 0.55, 40.73], [-3.64, 2.11, 39.53], [-0.85, 3.59, 39.55], [-3.75, -1.03, 39.56], [-0.85, 0.64, 39.55], [-5.45, -1.03, 38.31], [-4.61, -2.5, 37.06], [-1.7, 2.12, 37.06], [-4.6, 0.43, 37.06], [-1.82, -1.03, 37.03], [-0.91, 3.69, 35.88], [-3.63, -1.03, 35.88], [-0.91, 0.54, 35.88], [-0.01, 2.11, 34.72], [-2.66, 0.44, 34.69], [-0.13, 5.25, 34.69], [-2.67, 3.79, 34.69], [-1.82, -1.03, 33.43], [-0.97, 3.78, 32.18], [-3.52, -1.03, 32.18], [-0.97, 0.45, 32.18], [-3.64, 2.11, 32.13], [-2.74, 0.57, 30.98], [-5.42, 2.11, 30.97], [-2.74, 3.66, 30.98], [-1.82, -1.03, 30.0], [-4.52, 3.62, 29.81], [-1.88, 2.13, 29.82], [-4.5, 0.58, 29.82]], "largest_force_eV_per_A": 0.057}, "notes_on_the_results": {"warnings": ["The Fermi level has reached r²SCAN's own conduction band, whose carriers hold it back, so the barriers are less sure. The edges are read just behind the relaxed atoms."]}, "run_times": ["structure search with the learned potential PET-MAD and D3 (72 atoms): 135 s on 16 vCPUs (AMD EPYC).", "r²SCAN+rVV10 potentials and edges of a bulk crystal in our DFT code (3 atoms): 5 s on 16 vCPUs (AMD EPYC).", "HSE06 band edges of a bulk crystal in our DFT code (3 atoms): 8 s on 16 vCPUs (AMD EPYC).", "r²SCAN+rVV10 relaxation of a slab in our DFT code, 5 runs (36 to 72 atoms): 23 to 328 s each on 16 vCPUs (AMD EPYC, Intel Xeon).", "r²SCAN+rVV10 single point of a slab in our DFT code, 5 runs (36 to 72 atoms): 36 to 250 s each on 16 vCPUs (AMD EPYC)."]}